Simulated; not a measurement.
{"formula": "Ba2Ir2Sn2B", "space_group": "C2/m", "property": "plasma frequency and Fermi velocity", "method": {"name": "r²SCAN", "program": "The DFT code and BoltzTraP2 26.3.1", "known_error": "In our tests on 28 metals, its plasma frequencies missed the measured ones by 13% in the median and were mostly too high, most of all in the magnets Fe and FeSn, at 1.7 and 2.6 times the measured."}, "notes": ["BoltzTraP2 interpolated the bands from 295 irreducible k-points. The sums over the Fermi surface are at 300 K, without spin–orbit coupling. The plasma frequency is Drude's, unscreened. All electrons are taken to have one mean free path λ, which isn't calculated. Correlations that make electrons heavier are left out."], "structure": {"cell": {"a": 12.438, "b": 4.611, "c": 8.152, "beta": 128.24}, "sites": [["Ba", "4i", 0.4429, 0, 0.6972], ["Ir", "4i", 0.1803, 0, 0.072], ["Sn", "4i", 0.1907, 0, 0.7573], ["B", "2a", 0, 0, 0]], "relaxed_in": "r²SCAN", "starting_structure": "a guess, made by putting other elements into another crystal's structure, and relaxing or resizing it with learned potentials"}, "values": {"plasma_frequency_eV": 2.57, "rms_fermi_velocity_1e5_m_per_s": 4.27, "resistivity_times_mean_free_path_1e-16_ohm_m2": 33.5, "lowest_plasma_frequency_eV": 1.58, "highest_plasma_frequency_eV": 3.57, "resistivity_times_mean_free_path_along_best_axis_1e-16_ohm_m2": 18.3, "resistivity_times_mean_free_path_along_worst_axis_1e-16_ohm_m2": 78.1}, "ground_state": {"method": "r²SCAN", "program": "dft", "energy_above_hull_meV_per_atom": 0, "magnetic_order": "none"}, "notes_on_the_results": {"notes": ["The plasma frequency is 3.57 eV along b, 2.13 normal to the bc plane and 1.58 along c, with a root mean square of 2.57. On their own k-mesh, these sums have 0.36 states per eV and atom at the Fermi level.", "The resistivity times λ is 18.3 × 10⁻¹⁶ Ω m² along b, 45.4 at 4° from the normal to the bc plane and 78.1 at 4° from c, with a harmonic mean of 33.5."]}, "run_times": {"this_property": ["r²SCAN single point with band energies, 3 runs (7 atoms, 288 k-points): from 10 s (bands at 116 k-points) to 14 s (bands at 320 k-points) on 16 vCPUs (AMD EPYC), summing to 37 s.", "BoltzTraP2, band interpolation and Boltzmann transport, 2 runs (7 atoms, 4 bands): 3 s (116 irreducible k-points) and 5 s (295 irreducible k-points) on 4 vCPUs (Intel Xeon).", "Together these used 10 vCPU-minutes."]}}